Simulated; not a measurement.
{"reaction": "MoF5I + HI → MoF4I2 + HF", "what": "Protolysis in the gas: the I of HI takes the place of F on Mo, and that leaves with its H.", "about": "One reaction of two uncharged molecules in the gas. The first is a precursor for atomic layer or chemical vapour deposition, a fragment of one or the product of its earlier exchanges, and the other a co-reactant, etchant, by-product or radical that it may meet. Such reactions run where doses overlap, and are only analogues of those on a surface. The reaction was listed by rule, so the same pair may react faster in another way, and its molecules may never have been made. Each is taken as a monomer, though some, such as BH3 and many of Al's, dimerise. Formulas show which atoms are joined, and no multiple bonds.", "method": {"program": "PySCF 2.15.1, in Gaussian basis sets with density fitting. Elements beyond Kr have scalar-relativistic core potentials, and lighter ones no relativity.", "search": "The learned potential OrbMol-v2 searched each molecule's shapes, conformers and spins. It sought the path from random guesses with the bonds half made, and by drawing the free molecules together, and followed each saddle down on both sides. Isomers of one complex are taken to interconvert freely.", "structures": "The lowest few forms of each molecule and the lowest path's saddles were relaxed in ωB97X-D3(BJ), in def2-TZVP with def2-SVP on C and H. So were that path's intermediates, and the reactants' complex and the deepest one where the potential binds them by over 34 kJ/mol, in one whole spin. That functional also gave the harmonic vibrations (by finite differences), the dipoles, the Mayer bond orders and the Hirshfeld charges, whose free atoms are spherical, spin-restricted Hartree–Fock ones.", "energies": "Single points on those structures in def2-TZVPD, with no counterpoise correction. ωB97M-V is the main method, and each molecule has the spin that is lowest in it. Open shells are unrestricted, and so is a singlet saddle, pair's complex or molecule with a partly filled d shell, where ωB97X-D3(BJ) finds that lower. Those states were tested for stability only in that functional, from which the others start. The d⁰ molecules of Cr, Ru and Os were tested too, unless a doubt says otherwise, but are taken as open shells only where all four functionals prefer that by 8 kJ/mol or more, since exact exchange favours it. Other singlet molecules are restricted and untested. r²SCAN has no exact exchange, and usually puts barriers too low. Spin–orbit coupling is left out, but for the levels of free O, OH and halogen atoms, which are from separate first-order PBE0 runs in our DFT code.", "CCSD(T)": "On restricted Hartree–Fock orbitals with a frozen core, in def2-TZVPP, plus MP2's change on going to def2-QZVPP. It isn't extrapolated to a complete basis. Transition metals' outer s and p shells, and the d shells of Ga to Br and In to I, are correlated in these valence bases with no counterpoise correction, which overbinds their saddles and complexes (by up to 26 kJ/mol, or 39%, in a few tests in MP2).", "thermal_terms": "Ideal gases at 1 bar, of rigid rotors with unscaled harmonic vibrations, each in one conformer. The entropy of modes under about 100 cm⁻¹ is damped by Grimme's formula. All the methods share these terms.", "rates": "Transition-state theory from the free reactants over each saddle, with Eckart's tunnelling. That is in series with their meeting, as hard spheres 5 Å across, and with the products' parting, by detailed balance with such a meeting (or for a single product, with its falling apart at kT/h). They're forward rates, in the limit of high pressure, with any complex in a steady state. An error of 10 kJ/mol changes one eightfold at 300 °C. The shared entropies' error can be tenfold too, and isn't in the spread."}, "known_errors": ["Against measurements on small molecules, ωB97M-V missed three of our five marks. Its reaction enthalpies are off by 7 kJ/mol on average (8%) in 27 cases with no transition metal, which passed, and by 20 (24%) in 14 with one, which missed. Its 16 rates of abstraction are off threefold on average, which passed. Its 12 other rates are off twentyfold, and their changes between like cases by 106%, which missed. The worst are its only two of transition metals: Ti(NMe2)4 with NH3 is ten million times too slow, for no known reason, and Fe(CO)4 with H2, which changes spin, 20,000 times too fast. Its 20 activation energies are off by 7 kJ/mol (42%), which missed. In that order CCSD(T), which lacks that Ti case, is off by 6%, 16%, elevenfold, eightfold and 21%. Four more cases have no calculated rate. Nearly all the rates are of silanes and germanes, and none is of Mo, W, Ru, Rh or Ir, nor of an exchange between centres, a silylation, an addition to an oxo or a transfer of O.", "In 47 random cases with a rate, most of them small, a separate search from other random starts gave one over ten times higher in 1 (2%), by 300,000 times, and over ten times lower in 2.", "DFT refines only the potential's lowest saddle for a stage, unless that fails. "], "molecules": {"MoF5I": {"spin": "singlet", "reacting_bonds": ["Mo–F 1.84 Å, order 0.91"], "charges_e": ["Mo +1.00"], "dipole_D": 2.14, "symmetry_number": 4}, "HI": {"spin": "singlet", "reacting_bonds": ["H–I 1.61 Å, order 0.99"], "dipole_D": 0.51, "symmetry_number": 1}, "MoF4I2": {"spin": "singlet", "reacting_bonds": ["Mo–I 2.61 Å, order 1.26"], "charges_e": ["Mo +0.88"], "dipole_D": 0.0, "symmetry_number": 8}, "HF": {"spin": "singlet", "reacting_bonds": ["H–F 0.93 Å, order 0.97"], "dipole_D": 1.9, "symmetry_number": 1}}, "reaction_enthalpy_at_298_K_kJ_mol": {"ωB97M-V": 29.8, "PW6B95-D3(BJ)": 4.1, "PBE0-D3(BJ)": 5.9, "r²SCAN-D4": 18.7, "CCSD(T)": 5.2, "range": "25.7 kJ/mol, 202% of their mean size", "signs": "agree"}, "of_which_zero_point_kJ_mol": 5.0, "reaction_entropy_at_298_K_J_mol_K": -9.0, "ωB97M-V_reaction_free_energy_at_1_bar_kJ_mol": {"100 °C": 33.5, "200 °C": 34.8, "300 °C": 36.2, "400 °C": 37.6}, "paths": [{"whole_spin": "singlet", "tries": 192, "path": "The lowest found. A lower one may exist.", "stages": [{"saddle_between": "the reactants' complex and the products' complex, by descents in DFT", "imaginary_mode_cm-1": "789i", "enthalpy_over_the_free_reactants_at_298_K_kJ_mol": {"ωB97M-V": 81.7, "PW6B95-D3(BJ)": 76.1, "PBE0-D3(BJ)": 75.4, "r²SCAN-D4": 74.2, "CCSD(T)": 82.2, "range": "8.0 kJ/mol, 10% of their mean size", "signs": "agree"}, "of_which_zero_point_kJ_mol": 1.2, "entropy_at_298_K_J_mol_K": -145.3, "parting": ["Mo–F 2.04 Å, order 0.55", "H–I 1.75 Å, order 0.67"], "forming": ["Mo–I 3.09 Å, order 0.64", "H–F 1.30 Å, order 0.26"], "charge_on_the_first_reactants_atoms_e": -0.05, "structure_Å": "Mo 0.00 0.00 0.00; F -1.12 -0.65 -1.30; F -0.57 1.64 -0.51; F 1.83 0.88 0.17; F 0.13 0.65 1.71; F 1.05 -1.47 -0.02; I -1.88 -1.29 1.35; I 1.54 0.34 -2.66; H 2.14 0.83 -1.10"}]}], "rates": {"°C": [100, 200, 300, 400], "log10_rate_constant_cm3_per_molecule_and_s": {"ωB97M-V": [-25.3, -22.8, -21.1, -19.9], "PW6B95-D3(BJ)": [-24.5, -22.2, -20.6, -19.5], "PBE0-D3(BJ)": [-24.4, -22.1, -20.5, -19.4], "r²SCAN-D4": [-24.2, -21.9, -20.4, -19.3], "CCSD(T)": [-25.4, -22.8, -21.1, -19.9], "range": [1.2, 0.9, 0.7, 0.6]}, "ωB97M-V_log10_chance_per_collision": [-15.7, -13.2, -11.6, -10.4], "ωB97M-V_limited_at_300_°C_by": "a saddle", "ωB97M-V_tunnelling_factor_at_the_highest_saddle": [1.5, 1.3, 1.2, 1.1]}, "run_times": ["search over shapes, conformers and spins, with the learned potential OrbMol-v2, 4 runs (2 to 7 atoms): 7 to 24 s each on 4 vCPUs (AMD EPYC, Intel Xeon).", "ωB97X-D3(BJ) relaxations and vibrations, and single points in four functionals, in PySCF, 2 runs (7 atoms): 461 to 816 s each on 8 vCPUs (AMD EPYC).", "ωB97X-D3(BJ) relaxations and vibrations, and single points in four functionals, in PySCF, 2 runs (2 atoms): 10 to 11 s each on 4 vCPUs (AMD EPYC).", "search for a reaction's path, with the learned potential OrbMol-v2, 2 runs (9 atoms): 172 to 452 s each on 16 vCPUs (AMD EPYC, Intel Xeon).", "ωB97X-D3(BJ) saddle search and vibrations, and single points in four functionals, in PySCF (9 atoms): 1,349 s on 16 vCPUs (AMD EPYC).", "CCSD(T) in a triple-zeta basis, and MP2 in that and a quadruple-zeta one, in PySCF (9 atoms): 3,459 s on 32 vCPUs (Intel Xeon).", "CCSD(T) in a triple-zeta basis, and MP2 in that and a quadruple-zeta one, in PySCF, 2 runs (7 atoms): 1,601 to 2,382 s each on 16 vCPUs (AMD EPYC).", "CCSD(T) in a triple-zeta basis, and MP2 in that and a quadruple-zeta one, in PySCF, 2 runs (2 atoms): 4 to 5 s each on 4 vCPUs (AMD EPYC)."]}